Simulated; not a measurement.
{"subject": "Segregation of O to the Σ5 (001) twist boundary of Cu (fcc)", "series": ["Guests at the Σ5 (001) twist boundary of Cu (fcc), in which the guest changes", "O at the grain boundaries of Cu (fcc), in which the boundary changes", "O at the Σ5 (001) twist boundary of fcc metals, in which the host changes"], "method": "Plane-wave PAW r²SCAN, at a cutoff of 540 eV, with no spin–orbit coupling, zero-point energy or entropy. The periodic cell has 150 sites and one guest for every 0.64 nm² of the boundary, 8.0 Å from its images. Its size is fixed, and its second boundary, whose atoms are held, is 14.6 Å away. The learned potential PET-MAD proposed forms at the boundary from 88 starts. r²SCAN relaxed 12 of those forms, mostly the likeliest to be lowest. The perfect crystal, in a cell of 108 sites, was searched likewise. The starts had the guest both on sites and in holes, and an atom that it replaces goes to the perfect crystal. The boundary has more symmetry than the whole cell, so some of the forms that were relaxed may be near copies. Only the lowest of any that match is listed. A guest beside a vacancy wasn't tried, and a large one may lie lower there. Relaxations ran to 0.015 eV/Å, looser than the program's default, on 6 k-points with a Gaussian smearing of 0.25 eV. Each energy is a single point on 33 k-points, at a smearing of 0.15 eV, with a search for lower electronic states, extrapolated to no smearing. In those the program solves a few k-points and interpolates to the rest, which isn't its default, and the search's trials take a coarser mesh. The other cells' meshes are about as dense. The other methods are such single points on r²SCAN's lowest structures, scaled to their own volume of Cu: PBEsol (510 eV, lengths × 0.9964) and RPBE (510 eV, lengths × 1.0269). Neighbours are an element's atoms up to 1.25 times as far as its nearest. A segregation energy is a form's energy less that of the guest's lowest form in the perfect crystal, so a negative one means that the boundary binds it. Whether the guest would dissolve or precipitate isn't tested.", "known_errors": "In our tests on 14 cases in metals, twice the area moved the lowest segregation energy by 0.04 eV on average (6% of the mean size, and at most 0.20 eV), and the change in the work of separation by 0.05 eV on average (5% of the mean size, and at most 0.39 eV). Harder searches on other potentials found a form over 0.05 eV lower, in the bulk or at the boundary, in none of 40 random cases, and on the faces in 1 of 40.", "lab_check": "This sort missed its lab check, of segregation energies in metals. Differences between guests' enthalpies in one metal were off by 0.43 eV, or 139% of their measured size. The median of three of our higher-energy boundaries stood for a polycrystal. Ours is the lowest site's energy at 0 K, while a measurement is made hot, and averages over many sites.", "clean_boundary": {"method": "r²SCAN", "crystal": "fcc", "sigma": 5, "disorientation_deg": 36.87, "energy_J_m2": 0.824, "excess_volume_A": 0.3, "work_of_separation_J_m2": 2.66, "roomiest_hole_radius_A": 1.87, "roomiest_hole_radius_in_the_bulk_A": 1.79, "repeat_in_coincidence_cells": 1, "found_by": "A search of 11,328 trials on interatomic potentials, ranked by the learned PET-MAD, varied the grains' slide, the boundary's number of atoms and its repeat, at the crystal's composition. r²SCAN relaxed the lowest candidates, and this is the lowest of those that ended soundly, or the simplest that ties with it. Another form lies within 3% of its energy."}, "doubts": ["Some of these results are doubtful; see the notes after them."], "in_the_perfect_crystal": [{"form": "interstitial", "r²SCAN": {"nearest_site_of_the_clean_cell_A": 1.79, "guest_to_neighbours_A": {"Cu": [1.96, 1.96, 1.96, 1.96, 1.97, 1.97]}, "guest_Voronoi_volume_A3": 7.6, "largest_move_of_the_host_A": 0.18, "guest_Bader_charge_e": -1.17}}, {"form": "in place of Cu", "r²SCAN": {"site_without_the_guest": {"neighbours": "12 Cu at a mean 2.53 Å", "Voronoi_volume_A3": 11.4}, "guest_off_that_site_A": 0.98, "guest_to_neighbours_A": {"Cu": [2.0, 2.0, 2.0, 2.01]}, "guest_Voronoi_volume_A3": 10.8, "largest_move_of_the_host_A": 0.07, "guest_Bader_charge_e": -1.06, "above_the_lowest_eV": 0.28}}], "at_the_boundary": [{"form": "interstitial, 2.0 Å from the plane", "r²SCAN": {"nearest_site_of_the_clean_cell_A": 0.98, "guest_to_neighbours_A": {"Cu": [1.99, 2.01, 2.03, 2.06, 2.07, 2.13]}, "guest_Voronoi_volume_A3": 8.7, "largest_move_of_the_host_A": 1.29, "guest_Bader_charge_e": -1.13, "segregation_energy_eV": -0.85}}, {"form": "interstitial, 0.3 Å from the plane", "r²SCAN": {"nearest_site_of_the_clean_cell_A": 1.76, "guest_to_neighbours_A": {"Cu": [2.0, 2.01, 2.06, 2.07, 2.08, 2.11]}, "guest_Voronoi_volume_A3": 8.6, "largest_move_of_the_host_A": 0.25, "guest_Bader_charge_e": -1.13, "segregation_energy_eV": -0.84}}], "lowest_form": {"segregation_energy_eV": {"r²SCAN": -0.85, "PBEsol": -0.82, "RPBE": -0.72}, "agreement": "The methods agree on the sign. In r²SCAN, PBEsol and RPBE the boundary binds the guest. They span 0.13 eV, or 15% of the largest."}, "cohesion": {"method": "The cell is parted at the weakest cut that was found for the clean boundary (others may be as weak) by 13 Å of vacuum, with a dipole correction, and relaxed. The change in the work of separation is the guest's energy on the faces less that in its lowest form at the boundary (Rice and Wang's measure), so a positive one strengthens it and a negative one embrittles it. This is ideal brittle parting, with no plasticity, and it matters only as far as the guest gathers there. r²SCAN relaxed 2 of the potential's forms on the faces.", "lab_check": "This sort passed its lab check, of the sign of a guest's effect on cohesion in metals. Most of those measurements are loose, and the size of the change is unchecked.", "with_the_guest_in_its_lowest_form_on_or_just_under_either_face": {"form": "added, 0.9 Å beyond the outermost plane of a face", "r²SCAN": {"guest_to_neighbours_A": {"Cu": [1.97, 1.97, 1.97, 1.97]}, "largest_move_of_the_host_A": 0.11, "guest_Bader_charge_e": -1.08, "change_in_work_function_eV": 0.17, "segregation_energy_eV": -2.3}, "change_in_work_of_separation_eV_per_guest": {"r²SCAN": -1.45, "PBEsol": -1.59, "RPBE": -1.37}, "at_this_coverage": {"r²SCAN": {"J_m2": -0.36, "percent_of_the_clean_work": -13.7}}, "agreement": "The methods agree on the sign. In r²SCAN, PBEsol and RPBE it lowers the work of separation of the boundary. They span 0.22 eV, or 14% of the largest."}, "with_the_guest_left_where_that_cut_finds_it": "the same form"}, "structure": {"about": "The lowest form at the boundary, relaxed in r²SCAN, in Å, from the guest outwards. The boundary is normal to z.", "cell": [[5.654, 5.654, 0.0], [-5.654, 5.654, 0.0], [-2.822, -0.526, 27.417]], "atoms": "O 0.00 0.00 0.00; Cu -1.28 0.10 1.52; Cu -0.67 -1.77 -0.68; Cu 1.80 -0.41 -0.85; Cu 1.04 -1.03 1.45; Cu 0.52 1.83 -0.81; Cu -1.83 0.74 -0.81; Cu -0.05 0.10 -2.63; Cu 2.32 1.28 1.21; Cu -1.21 2.50 0.99; Cu 0.51 0.75 3.13; Cu -2.27 -2.12 1.40; Cu -0.09 -3.23 1.39; Cu 1.08 -2.15 -2.57; Cu -2.29 -1.04 -2.56; Cu -0.63 -1.58 3.20; Cu 2.23 1.25 -2.63; Cu 3.43 -0.99 0.97; Cu -1.18 2.37 -2.60; Cu 1.00 3.50 0.97; Cu -3.47 1.28 1.19; Cu 2.74 -2.70 -0.76; Cu -3.94 -0.48 -0.74; Cu 0.60 -3.92 -0.80; Cu 2.73 2.88 -0.81; Cu -1.80 1.81 3.19; Cu 3.97 0.75 -0.74; Cu 2.74 -0.40 3.17; Cu -0.61 4.08 -0.84; Cu -2.98 -0.44 3.12; Cu -1.16 -3.29 -2.57; Cu 3.37 -1.01 -2.60; Cu 1.68 -2.69 3.10; Cu -3.43 1.23 -2.60; Cu 1.09 3.50 -2.59; Cu 1.67 2.91 3.17; Cu -0.61 -1.60 -4.38; Cu 1.65 -0.46 -4.38; Cu -1.74 0.67 -4.38; Cu 0.52 1.81 -4.38; Cu -1.20 0.13 4.92; Cu -0.61 4.09 2.95; Cu 1.07 -1.00 4.92; Cu -1.75 -3.87 3.12; Cu -0.07 2.41 4.90; Cu 2.21 1.26 4.95; Cu -5.69 0.04 0.97; Cu 0.53 -3.85 -4.37; Cu -2.33 -2.13 4.93; Cu 2.78 -2.72 -4.38; Cu -0.06 -3.27 4.93; Cu 3.93 0.68 -4.38; Cu -3.99 -0.46 -4.38; Cu 2.79 2.94 -4.38; Cu -0.61 4.07 -4.37; Cu -5.13 0.74 3.17; Cu -3.46 1.27 4.94; Cu -0.04 0.11 -6.17; Cu 5.63 0.11 -2.59; Cu -2.30 3.54 4.90; Cu 1.09 -2.15 -6.16; Cu 4.47 0.11 4.90; Cu -2.30 -1.02 -6.16; Cu 2.22 1.24 -6.16; Cu -1.17 2.37 -6.16; Cu 0.50 0.70 6.69; Cu -4.60 -1.01 4.90; Cu -0.62 -1.56 6.69; Cu -1.17 -3.28 -6.16; Cu 3.35 -1.02 -6.16; Cu -1.75 1.83 6.69; Cu -3.43 1.24 -6.16; Cu 1.09 3.50 -6.16; Cu 2.78 -0.44 6.70; Cu -2.89 -0.44 6.69; Cu 1.64 -2.69 6.70; Cu 1.63 2.96 6.70; Cu -0.62 4.09 6.70; Cu -1.75 -3.83 6.70; Cu -0.61 -1.60 -7.95; Cu 1.66 -0.46 -7.95; Cu -1.75 0.67 -7.95; Cu 0.52 1.81 -7.95; Cu 5.62 0.11 -6.17; Cu -5.15 0.69 6.70; Cu -1.19 0.13 8.47; Cu 1.07 -1.00 8.47; Cu -0.06 2.39 8.49; Cu 2.78 -2.72 -7.94; Cu 2.20 1.26 8.47; Cu 0.52 -3.84 -7.95; Cu 3.91 0.67 -7.95; Cu -3.99 -0.46 -7.95; Cu 2.78 2.93 -7.94; Cu -0.61 4.06 -7.95; Cu -2.32 -2.13 8.47; Cu -0.05 -3.26 8.48; Cu -3.45 1.26 8.47; Cu -2.32 3.52 8.48; Cu 4.47 0.13 8.48; Cu -0.04 0.11 -9.69; Cu -4.58 -1.00 8.48; Cu 1.11 -2.16 -9.75; Cu -2.32 -1.05 -9.75; Cu 2.23 1.26 -9.75; Cu -1.20 2.38 -9.75; Cu 0.51 0.69 10.26; Cu 3.34 -1.05 -9.75; Cu -0.62 -1.56 10.26; Cu -3.43 1.26 -9.75; Cu 1.11 3.49 -9.75; Cu -1.76 1.83 10.26; Cu 2.77 -0.43 10.25; Cu -2.88 -0.43 10.25; Cu 1.65 -2.70 10.26; Cu 4.45 2.38 -9.75; Cu -0.62 4.10 10.26; Cu -1.76 -3.83 10.26; Cu 5.61 0.11 -9.68; Cu -4.00 -2.70 10.26; Cu -5.14 0.69 10.26; Cu -0.55 -1.57 -11.48; Cu 1.63 -0.39 -11.48; Cu -1.72 0.61 -11.48; Cu 0.45 1.78 -11.48; Cu -1.21 0.12 12.05; Cu 0.45 -3.87 -11.48; Cu 1.11 -0.99 12.05; Cu 3.93 0.61 -11.48; Cu -0.55 4.09 -11.48; Cu -0.05 2.39 11.99; Cu 2.22 1.24 12.05; Cu 2.78 -2.72 -11.70; Cu 2.78 2.93 -11.70; Cu -0.05 -3.26 11.99; Cu -2.32 -2.11 12.05; Cu -3.43 1.24 12.05; Cu 1.63 5.27 -11.48; Cu -2.32 3.55 12.05; Cu -4.55 -0.99 12.05; Cu -1.21 -5.53 12.05; Cu -0.05 0.10 -13.41; Cu 2.28 -1.06 -13.64; Cu -1.20 -2.24 -13.63; Cu 1.10 2.42 -13.64; Cu -2.38 1.24 -13.63; Cu 1.10 -3.23 -13.64; Cu 3.27 1.24 -13.63; Cu 4.45 -2.24 -13.63; Cu 5.60 0.10 -13.41; Cu 2.28 4.59 -13.64"}, "notes_on_the_results": {"doubts": ["A form that counts at the boundary moves three or more of the host's atoms by over 0.6 Å in this narrow cell, so its energy may depend on the coverage. "]}, "run_times": ["relaxations with the learned potential PET-MAD, which propose the guest's sites, 4 runs (108 to 150 atoms): 90 to 427 s each on 16 vCPUs (AMD EPYC, Intel Xeon).", "r²SCAN relaxation, 4 runs (108 to 109 atoms): 102 to 119 s each on 8 vCPUs (AMD EPYC).", "r²SCAN single point, with a search for lower electronic states, in the DFT code, 3 runs (108 to 109 atoms): 39 to 44 s each on one H200.", "PBEsol stresses of the perfect crystal, for its lattice, in the DFT code (1 atoms): 4 s on 16 vCPUs (AMD EPYC).", "PBEsol single point, with a search for lower electronic states, in the DFT code, 2 runs (108 to 109 atoms): 24 to 27 s each on one H200.", "RPBE stresses of the perfect crystal, for its lattice, in the DFT code (1 atoms): 5 s on 16 vCPUs (AMD EPYC).", "RPBE single point, with a search for lower electronic states, in the DFT code, 2 runs (108 to 109 atoms): 30 s each on one H200.", "r²SCAN relaxation, 23 runs (149 to 151 atoms): 159 to 858 s each on 16 vCPUs (AMD EPYC, Intel Xeon).", "r²SCAN single point, with a search for lower electronic states, in the DFT code, 7 runs (150 to 151 atoms): 1,330 to 3,732 s each on 16 vCPUs (AMD EPYC, Intel Xeon).", "PBEsol single point, with a search for lower electronic states, in the DFT code, 2 runs (150 to 151 atoms): 625 to 1,867 s each on 16 vCPUs (AMD EPYC, Intel Xeon).", "RPBE single point, with a search for lower electronic states, in the DFT code, 2 runs (150 to 151 atoms): 624 to 805 s each on 16 vCPUs (AMD EPYC, Intel Xeon).", "r²SCAN single point, with a search for lower electronic states, in the DFT code, in which at least one calculation stopped for want of memory, 2 runs: 226 to 241 s each on 16 vCPUs (AMD EPYC, Intel Xeon).", "r²SCAN single point, with a search for lower electronic states, in the DFT code, 2 runs (150 to 151 atoms): 903 to 1,735 s each on 32 vCPUs (AMD EPYC 9755, Intel Xeon).", "PBEsol single point, with a search for lower electronic states, in the DFT code, 2 runs (150 to 151 atoms): 43 to 47 s each on one H100.", "RPBE single point, with a search for lower electronic states, in the DFT code, 2 runs (150 to 151 atoms): 52 to 60 s each on one H100."]}